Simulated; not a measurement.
{"formula": "LiLa4PdO8", "space_group": "Cmmm", "property": "effective masses", "method": {"name": "r²SCAN without spin–orbit coupling or phonons, as the bare bands' conductivity masses, averaged over each edge's carriers at 300 K", "program": "The DFT code and BoltzTraP2 26.3.1"}, "notes": ["A carrier's mass is the harmonic mean over directions.", "The distance to the next band is the least at one k-point, among the states within 0.1 eV of the edge.", "The masses are averaged over magnetic domains.", "The moments are held in their order, which a real crystal may have lost at 300 K. Another order, even of nearly the same energy, can halve or double a heavy mass.", "Values are capped at 50 mₑ. A heavier mass is only rough, and the interpolation's noise can make it far too light.", "The remaining notes are on the crystal's structure and ground state.", "r²SCAN can choose the wrong magnetic order, or give one to a crystal that really has none."], "caution": "Some of these results are doubtful; see the notes after them.", "values": {"electron_mass_mₑ": 3.7, "electron_masses_by_direction_mₑ": {"along a": 2.5, "along c": 2.5, "along b": "over 50"}, "electron_density_of_states_mass_mₑ": 5.2, "effective_density_of_conduction_states_at_300_K_per_cm3": 3e+20, "distance_to_the_next_conduction_band_of_its_spin_eV": 2.34, "hole_mass_mₑ": 15, "hole_masses_by_direction_mₑ": {"along a": 11, "along b": 12, "along c": 45}, "hole_density_of_states_mass_mₑ": 17, "effective_density_of_valence_states_at_300_K_per_cm3": 1.7e+21, "distance_to_the_next_valence_band_of_its_spin_eV": 0.0}, "structure": {"cell": {"a": 5.707, "b": 12.537, "c": 5.708}, "sites": [["Li", "2a", 0, 0, 0], ["La", "4i", 0, 0.3518, 0], ["La", "4j", 0, 0.1491, 0.5], ["Pd", "2c", 0.5, 0, 0.5], ["O", "8m", 0.25, 0.25, 0.2488], ["O", "8o", 0.2536, 0, 0.2538]], "relaxed_in": "r²SCAN", "starting_structure": "a guess, made by putting other elements into another crystal's structure, and relaxing or resizing it with learned potentials"}, "ground_state": {"method": "r²SCAN", "program": "dft", "energy_above_hull_meV_per_atom": 13, "magnetic_order": "antiferromagnetic"}, "notes_on_the_results": {"notes": ["Electrons: 2.49 mₑ along a, 2.53 along c and 170 along b, with a harmonic mean of 3.74. Their density-of-states mass, with all bands and valleys, is 5.21 mₑ. At the edge's own wavevector, the next band of its spin lies 2.66 eV higher. Among the states within 0.1 eV of the edge, that vertical distance falls to about 2.34 eV.", "The gap of these bands, 0.22 eV, is well under HSE06's, 1.24, but HSE06 can overstate the gaps of such compounds, so either may be the nearer.", "The real crystal may be a metal, without these band edges.", "The magnetic cell is twice as large as the crystal's primitive cell. That folds the bands, so the next band can be the same one, brought from another wavevector.", "The remaining notes are on the crystal's structure and ground state.", "Without a U, the gap in r²SCAN of a compound with moments on an open d shell can be several times too narrow."], "on_the_method": {"known_error": "We have no test on magnets or on bands as narrow as its electrons' and holes', whose masses depend strongly on the functional, and whose real carriers often hop as small polarons."}}, "run_times": {"this_property": ["r²SCAN single point with band energies, 5 runs (28 atoms, 288 k-points, spin-polarised): from 33 s (bands at 44 k-points) to 3.7 min (bands at 288 k-points) on 16 vCPUs, summing to 9.0 min.", "BoltzTraP2, band interpolation and Boltzmann transport (28 atoms, 20 bands, 292 irreducible k-points): 8 s on 4 vCPUs (AMD EPYC).", "Together these used 2.4 vCPU-hours."]}}